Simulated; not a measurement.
{"reaction": "Al(CH3O)2(CH3) + CH3OH → Al(CH3O)3 + CH4", "what": "Protolysis in the gas: the CH3O of CH3OH takes the place of CH3 on Al, and that leaves with its H.", "about": "One reaction of two uncharged molecules in the gas. The first is a precursor for atomic layer or chemical vapour deposition, a fragment of one or the product of its earlier exchanges, and the other a co-reactant, etchant, by-product or radical that it may meet. Such reactions run where doses overlap, and are only analogues of those on a surface. The reaction was listed by rule, so the same pair may react faster in another way, and its molecules may never have been made. Each is taken as a monomer, though some, such as BH3 and many of Al's, dimerise. Formulas show which atoms are joined, and no multiple bonds.", "method": {"program": "PySCF 2.15.1, in Gaussian basis sets with density fitting. Elements beyond Kr have scalar-relativistic core potentials, and lighter ones no relativity.", "search": "The learned potential OrbMol-v2 searched each molecule's shapes, conformers and spins. It sought the path from random guesses with the bonds half made, and by drawing the free molecules together, and followed each saddle down on both sides. Isomers of one complex are taken to interconvert freely.", "structures": "The lowest few forms of each molecule and the lowest path's saddles were relaxed in ωB97X-D3(BJ), in def2-TZVP with def2-SVP on C and H. So were that path's intermediates, and the reactants' complex and the deepest one where the potential binds them by over 34 kJ/mol, in one whole spin. That functional also gave the harmonic vibrations (by finite differences), the dipoles, the Mayer bond orders and the Hirshfeld charges, whose free atoms are spherical, spin-restricted Hartree–Fock ones.", "energies": "Single points on those structures in def2-TZVPD, with no counterpoise correction. ωB97M-V is the main method, and each molecule has the spin that is lowest in it. Open shells are unrestricted, and so is a singlet saddle, pair's complex or molecule with a partly filled d shell, where ωB97X-D3(BJ) finds that lower. Those states were tested for stability only in that functional, from which the others start. The d⁰ molecules of Cr, Ru and Os were tested too, unless a doubt says otherwise, but are taken as open shells only where all four functionals prefer that by 8 kJ/mol or more, since exact exchange favours it. Other singlet molecules are restricted and untested. r²SCAN has no exact exchange, and usually puts barriers too low. Spin–orbit coupling is left out, but for the levels of free O, OH and halogen atoms, which are from separate first-order PBE0 runs in our DFT code.", "CCSD(T)": "On restricted Hartree–Fock orbitals with a frozen core, in def2-TZVPP, plus MP2's change on going to def2-QZVPP. It isn't extrapolated to a complete basis. Transition metals' outer s and p shells, and the d shells of Ga to Br and In to I, are correlated in these valence bases with no counterpoise correction, which overbinds their saddles and complexes (by up to 26 kJ/mol, or 39%, in a few tests in MP2).", "thermal_terms": "Ideal gases at 1 bar, of rigid rotors with unscaled harmonic vibrations, each in one conformer. The entropy of modes under about 100 cm⁻¹ is damped by Grimme's formula. All the methods share these terms.", "rates": "Transition-state theory from the free reactants over each saddle, with Eckart's tunnelling. That is in series with their meeting, as hard spheres 5 Å across, and with the products' parting, by detailed balance with such a meeting (or for a single product, with its falling apart at kT/h). They're forward rates, in the limit of high pressure, with any complex in a steady state. An error of 10 kJ/mol changes one eightfold at 300 °C. The shared entropies' error can be tenfold too, and isn't in the spread."}, "known_errors": ["Against measurements on small molecules, ωB97M-V missed three of our five marks. Its reaction enthalpies are off by 7 kJ/mol on average (8%) in 27 cases with no transition metal, which passed, and by 20 (24%) in 14 with one, which missed. Its 16 rates of abstraction are off threefold on average, which passed. Its 12 other rates are off twentyfold, and their changes between like cases by 106%, which missed. The worst are its only two of transition metals: Ti(NMe2)4 with NH3 is ten million times too slow, for no known reason, and Fe(CO)4 with H2, which changes spin, 20,000 times too fast. Its 20 activation energies are off by 7 kJ/mol (42%), which missed. In that order CCSD(T), which lacks that Ti case, is off by 6%, 16%, elevenfold, eightfold and 21%. Four more cases have no calculated rate. Nearly all the rates are of silanes and germanes, and none is of Mo, W, Ru, Rh or Ir, nor of an exchange between centres, a silylation, an addition to an oxo or a transfer of O.", "In 47 random cases with a rate, most of them small, a separate search from other random starts gave one over ten times higher in 1 (2%), by 300,000 times, and over ten times lower in 2.", "DFT refines only the potential's lowest saddle for a stage, unless that fails. "], "molecules": {"Al(CH3O)2(CH3)": {"spin": "singlet", "reacting_bonds": ["Al–C 1.94 Å, order 1.12"], "charges_e": ["Al +0.66"], "dipole_D": 1.18, "symmetry_number": 1}, "CH3OH": {"spin": "singlet", "reacting_bonds": ["H–O 0.96 Å, order 0.98"], "dipole_D": 1.78, "symmetry_number": 1}, "Al(CH3O)3": {"spin": "singlet", "reacting_bonds": ["Al–O 1.68 Å, order 1.18"], "charges_e": ["Al +0.71"], "dipole_D": 0.01, "symmetry_number": 3}, "CH4": {"spin": "singlet", "reacting_bonds": ["H–C 1.10 Å, order 1.00"], "dipole_D": 0.0, "symmetry_number": 12}}, "reaction_enthalpy_at_298_K_kJ_mol": {"ωB97M-V": -125.4, "PW6B95-D3(BJ)": -128.2, "PBE0-D3(BJ)": -120.3, "r²SCAN-D4": -130.1, "CCSD(T)": -129.5, "range": "9.8 kJ/mol, 8% of their mean size", "signs": "agree"}, "of_which_zero_point_kJ_mol": 0.2, "reaction_entropy_at_298_K_J_mol_K": -36.6, "ωB97M-V_reaction_free_energy_at_1_bar_kJ_mol": {"100 °C": -111.3, "200 °C": -106.9, "300 °C": -102.4, "400 °C": -97.6}, "paths": [{"whole_spin": "singlet", "tries": 208, "path": "The lowest found. A lower one may exist.", "stages": [{"saddle_between": "the reactants' complex and the products' complex, by descents on the potential, whose saddle is like this one", "imaginary_mode_cm-1": "1291i", "enthalpy_over_the_free_reactants_at_298_K_kJ_mol": {"ωB97M-V": -9.2, "PW6B95-D3(BJ)": -8.6, "PBE0-D3(BJ)": -17.8, "r²SCAN-D4": -28.6, "CCSD(T)": -7.4, "range": "21.2 kJ/mol, 148% of their mean size", "signs": "agree"}, "of_which_zero_point_kJ_mol": -5.1, "entropy_at_298_K_J_mol_K": -158.8, "parting": ["Al–C 2.12 Å, order 0.69", "H–O 1.20 Å, order 0.45"], "forming": ["Al–O 1.84 Å, order 0.68", "H–C 1.47 Å, order 0.39"], "other_bonds_between_the_two": ["Al–H 1.80 Å, order 0.14"], "charge_on_the_first_reactants_atoms_e": -0.04, "structure_Å": "Al 0.00 0.00 0.00; C 0.68 0.36 1.97; H 0.53 -0.15 2.94; H -0.05 1.20 2.00; H 1.69 0.79 1.97; C -2.52 0.84 -0.94; H -3.29 0.22 -1.45; H -3.05 1.58 -0.32; H -1.96 1.38 -1.72; O -1.69 0.03 -0.15; C 2.29 1.04 -1.29; H 2.80 1.32 -0.34; H 2.50 1.84 -2.02; H 2.77 0.11 -1.66; O 0.91 0.88 -1.13; C -0.35 -2.82 0.55; H -0.70 -3.12 -0.45; H 0.18 -3.66 1.02; H -1.23 -2.54 1.16; O 0.54 -1.71 0.41; H 0.67 -0.97 1.35"}], "lowest_complexes_found": [{"what": "the reactants' complex", "enthalpy_over_the_free_reactants_at_298_K_kJ_mol": {"ωB97M-V": -89.2, "PW6B95-D3(BJ)": -86.1, "PBE0-D3(BJ)": -86.8, "r²SCAN-D4": -91.1, "range": "5.0 kJ/mol, 6% of their mean size", "signs": "agree"}, "entropy_at_298_K_J_mol_K": -158.5, "parting": ["Al–C 1.95 Å, order 1.10", "H–O 0.97 Å, order 0.91"], "forming": ["Al–O 1.98 Å, order 0.50", "H–C 3.69 Å, order 0.00"], "charge_on_the_first_reactants_atoms_e": -0.27}]}], "rates": {"°C": [100, 200, 300, 400], "log10_rate_constant_cm3_per_molecule_and_s": {"ωB97M-V": [-13.5, -13.7, -13.8, -13.8], "PW6B95-D3(BJ)": [-13.6, -13.8, -13.9, -13.9], "PBE0-D3(BJ)": [-12.3, -12.8, -13.0, -13.2], "r²SCAN-D4": [-10.8, -11.6, -12.0, -12.3], "CCSD(T)": [-13.8, -13.9, -14.0, -14.0], "range": [3.0, 2.3, 2.0, 1.7]}, "ωB97M-V_log10_chance_per_collision": [-4.2, -4.4, -4.5, -4.6], "ωB97M-V_limited_at_300_°C_by": "a saddle", "ωB97M-V_tunnelling_factor_at_the_highest_saddle": [1.0, 1.0, 1.0, 1.0]}, "doubts": ["Some of these results are doubtful; see the notes after them."], "notes_on_the_results": {"doubts": ["Its highest saddle lies below the free reactants in electronic energy, where transition-state theory overstates the rate. No barrier was sought on the way into the complex before it."]}, "run_times": ["search over shapes, conformers and spins, with the learned potential OrbMol-v2, 4 runs (5 to 16 atoms): 9 to 53 s each on 4 vCPUs (AMD EPYC, Intel Xeon).", "ωB97X-D3(BJ) relaxations and vibrations, and single points in four functionals, in PySCF, 2 runs (15 to 16 atoms): 469 to 750 s each on 8 vCPUs (AMD EPYC).", "ωB97X-D3(BJ) relaxations and vibrations, and single points in four functionals, in PySCF, 2 runs (5 to 6 atoms): 15 to 31 s each on 4 vCPUs (AMD EPYC).", "search for a reaction's path, with the learned potential OrbMol-v2, 2 runs (21 atoms): 727 to 783 s each on 16 vCPUs (AMD EPYC).", "ωB97X-D3(BJ) saddle search and vibrations, and single points in four functionals, in PySCF (21 atoms): 2,026 s on 8 vCPUs (Intel Xeon).", "ωB97X-D3(BJ) relaxation of a complex, its vibrations, and single points in four functionals, in PySCF (21 atoms): 1,314 s on 8 vCPUs (Intel Xeon).", "CCSD(T) in a triple-zeta basis, and MP2 in that and a quadruple-zeta one, in PySCF (21 atoms): 2,897 s on 32 vCPUs (AMD EPYC).", "CCSD(T) in a triple-zeta basis, and MP2 in that and a quadruple-zeta one, in PySCF, 2 runs (15 to 16 atoms): 620 to 1,384 s each on 16 vCPUs (AMD EPYC).", "CCSD(T) in a triple-zeta basis, and MP2 in that and a quadruple-zeta one, in PySCF, 2 runs (5 to 6 atoms): 7 to 21 s each on 4 vCPUs (AMD EPYC)."]}